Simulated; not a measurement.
{"formula": "FrEuSb", "space_group": "P4/nmm", "property": "orbital make-up of the electronic states", "method": {"name": "r²SCAN+rVV10, with Löwdin's projections of the states", "program": "our DFT code", "known_error": "In our tests on 61 crystals, our DFT code and VASP agreed within 0.05 eV on a centre and 1 point on a share nine times in ten, but another choice of orbitals often changes a share by 10 to 60% of itself, and typically moves a centre by 0.1 eV, or by 0.3 for an early metal's d and 0.7 for a metal's p."}, "notes": ["Our DFT code projects the states on free atoms' orbitals, made orthogonal by Löwdin's method, and our own script averages over energy, so counts and shares are approximate.", "A shell's centre is the mean energy of the middle 80% of its filled states, over all its element's atoms, and its marks are the means around their 10% and 90% points. Its count includes its share of the bonds, so a formally empty shell has one too.", "Energies are from the valence-band top, and states are counted down to −12 eV, or −17 for Eu 5d, Sb 5s and Sb 5p. A shell may have gaps between its marks, so its centre is a mean and needn't be a level. Weight in a distant band can pull a mark far out, and the centre too.", "The shares of the highest filled and the lowest empty state are means over any states that are degenerate with them. Those within 0.3 eV can differ, since a flatter band nearby can outweigh that state.", "The rest of the states lies in shells that aren't named, such as most elements' outer s, or in no orbital, as between the atoms. Most metals' empty p shells aren't projected on, so their neighbours' counts and shares take in part of that weight.", "The d shell of Eu is wide enough to take in part of the neighbours' states, so its weight in the filled states can be too high.", "These states are calculated without spin–orbit coupling, which would split Eu 4f and Sb 5p, and could mix or swap the make-up of the band edges.", "The remaining notes are on the crystal's structure and ground state.", "Nearly all the compounds of Fr from which the hull is built are copies of like elements' compounds, so a missing competing phase is likelier than usual.", "r²SCAN can make the volume of a compound of divalent Eu 5% too small.", "r²SCAN puts europium's filled 4f states too high, so the real gap may be much wider than r²SCAN's.", "The ground state's two gaps alone don't show whether spin–orbit coupling has inverted the bands.", "With spin–orbit coupling a gap in r²SCAN+rVV10 is usually too narrow, unless the bands are inverted, so it needn't be nearer the real one than the gap without.", "r²SCAN+rVV10 can choose the wrong magnetic order, or give one to a crystal that really has none."], "values": {"filled_shells": {"Eu 5d": {"electrons_per_atom": 1.4, "centre_eV": null, "lower_mark_eV": null, "upper_mark_eV": -1.3}, "Eu 4f": {"electrons_per_atom": 6.9, "centre_eV": -0.1, "lower_mark_eV": -0.2, "upper_mark_eV": 0.0}, "Sb 5s": {"electrons_per_atom": 1.6, "centre_eV": -8.58, "lower_mark_eV": -9.5, "upper_mark_eV": -8.4}, "Sb 5p": {"electrons_per_atom": 4.2, "centre_eV": -1.75, "lower_mark_eV": -2.6, "upper_mark_eV": -1.4}}, "shares_within_0.3_eV_of_the_valence_band_top_percent": {"Eu 4f": 98, "Eu 5d": 1, "Sb 5p": 1, "the rest": 1}, "shares_within_0.3_eV_of_the_conduction_band_bottom_percent": {"Eu 5d": 77, "Eu 4f": 3, "Sb 5p": 2, "Sb 5s": 1, "the rest": 18}, "shares_of_the_highest_filled_state_percent": {"Eu 4f": 96, "Sb 5p": 3, "Eu 5d": 1}, "shares_of_the_lowest_empty_state_percent": {"Eu 5d": 98, "the rest": 2}, "other_spins_edge_below_the_valence_band_top_eV": 1.1, "other_spins_edge_above_the_conduction_band_bottom_eV": 0.08, "top_and_bottom_have_opposite_spins": false}, "structure": {"origin_choice": 2, "cell": {"a": 5.565, "c": 8.91}, "sites": [["Fr", "2c", 0.25, 0.25, 0.3685], ["Eu", "2a", 0.75, 0.25, 0], ["Sb", "2c", 0.25, 0.25, 0.8089]], "relaxed_in": "r²SCAN+rVV10", "starting_structure": "a guess, made by putting other elements into another crystal's structure, with its cell estimated from like compounds, by learned potentials and a fit to DFT's volumes"}, "ground_state": {"method": "r²SCAN+rVV10", "program": "our DFT code", "energy_above_hull_meV_per_atom": 0, "magnetic_order": "ferromagnetic"}, "notes_on_the_results": {"notes": ["Part of Eu 5d lies far down, among the s bands, which pull its lower mark down to −8.7 eV, and can pull its centre too, which comes out at −2.83 eV, so neither is given as a value."]}, "run_times": {"this_property": ["Our DFT code, r²SCAN+rVV10 single point with density of states (6 atoms, 144 k-points, 700-point k-mesh for the density of states, spin-polarised): 62 s on 16 vCPUs (Intel Xeon)."]}}